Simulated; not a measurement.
{"material": "MgPtSb", "structure_type": "space group F-43m", "space_group": "F-43m (216)", "method": "Plane-wave PAW DFT, on a perfect, fully ordered crystal. r²SCAN, PBEsol and RPBE each relaxed it at 0 K within its space group, and searched its primitive cell for a lower electronic or magnetic state. Each keeps its own lattice. The main method is r²SCAN, whose lattice and moments any further method takes, with no such search. Spin–orbit coupling is left out unless it's named. The values are thermal means at 295 K over the interpolated bands' Fermi surface, of both spins. ρλ is the resistivity times the mean free path if every state has the same path, and at equal specularity and reflection a lower one usually means that walls and grain boundaries cost less. Its mean is that of the mean conductivity. The ballistic conductance is per area of the named plane. Sheets are counted in the double-zone scheme where the space group sticks bands together. These values have no lab check of their own.", "conventional_cell_by_method": {"r²SCAN": {"a_A": 6.2919}, "PBEsol": {"a_A": 6.2773}, "RPBE": {"a_A": 6.4056}}, "primitive_cell_in_r²SCAN": {"vectors_A": [[0.0, 3.146, 3.146], [3.146, 0.0, 3.146], [3.146, 3.146, 0.0]], "fractional_sites": [["Mg", 0.0, 0.0, 0.0], ["Pt", 0.25, 0.25, 0.25], ["Sb", 0.5, 0.5, 0.5]]}, "by_method": {"r²SCAN": {"rho_lambda_1e-16_ohm_m2": 11.5, "ballistic_conductance_1e15_S_m2": {"(001)": 0.654, "(110)": 0.637, "(111)": 0.667, "mean over all planes": 0.653}, "area_of_both_spins_per_A2": 26.6, "mean_speed_1e5_m_s": 9.25, "states_per_eV_and_atom": 0.4}, "PBEsol": {"rho_lambda_1e-16_ohm_m2": 11.5, "ballistic_conductance_1e15_S_m2": {"(001)": 0.657, "(110)": 0.637, "(111)": 0.667, "mean over all planes": 0.654}, "area_of_both_spins_per_A2": 26.7, "mean_speed_1e5_m_s": 8.81, "states_per_eV_and_atom": 0.42}, "RPBE": {"rho_lambda_1e-16_ohm_m2": 12.3, "ballistic_conductance_1e15_S_m2": {"(001)": 0.609, "(110)": 0.597, "(111)": 0.623, "mean over all planes": 0.61}, "area_of_both_spins_per_A2": 24.9, "mean_speed_1e5_m_s": 8.45, "states_per_eV_and_atom": 0.454}, "r²SCAN with spin–orbit coupling": {"rho_lambda_1e-16_ohm_m2": 12.5, "ballistic_conductance_1e15_S_m2": {"(001)": 0.578, "(110)": 0.59, "(111)": 0.623, "mean over all planes": 0.599}, "area_of_both_spins_per_A2": 24.4, "mean_speed_1e5_m_s": 8.83, "states_per_eV_and_atom": 0.377}, "LAK": {"rho_lambda_1e-16_ohm_m2": 11.5, "ballistic_conductance_1e15_S_m2": {"(001)": 0.65, "(110)": 0.635, "(111)": 0.665, "mean over all planes": 0.65}, "area_of_both_spins_per_A2": 26.5, "mean_speed_1e5_m_s": 9.41, "states_per_eV_and_atom": 0.395}, "TASK": {"rho_lambda_1e-16_ohm_m2": 11.6, "ballistic_conductance_1e15_S_m2": {"(001)": 0.646, "(110)": 0.635, "(111)": 0.664, "mean over all planes": 0.648}, "area_of_both_spins_per_A2": 26.4, "mean_speed_1e5_m_s": 9.8, "states_per_eV_and_atom": 0.378}, "HSE06": {"rho_lambda_1e-16_ohm_m2": 11.4, "ballistic_conductance_1e15_S_m2": {"(001)": 0.655, "(110)": 0.638, "(111)": 0.67, "mean over all planes": 0.655}, "area_of_both_spins_per_A2": 26.7, "mean_speed_1e5_m_s": 10.4, "states_per_eV_and_atom": 0.357}}, "mean_rho_lambda": {"range_across_methods_as_percent_of_their_mean": 9.1, "over_copper's_in_the_same_functional": {"r²SCAN": 1.75, "PBEsol": 1.76, "RPBE": 1.77, "r²SCAN with spin–orbit coupling": 1.9, "LAK": 1.75, "TASK": 1.76, "HSE06": 1.74}}, "sheets_in_r²SCAN_at_0_K_with_at_least_1_percent_of_the_area": [{"copies": 1, "form": "open", "percent_of_the_area": 56.0, "mean_speed_1e5_m_s": 8.43}, {"copies": 1, "form": "open", "percent_of_the_area": 37.0, "mean_speed_1e5_m_s": 10.4}, {"copies": 1, "form": "closed, around holes", "percent_of_the_area": 7.3, "mean_speed_1e5_m_s": 9.4}], "percent_of_the_projected_states_within_0.1_eV_of_the_Fermi_level_in_r²SCAN": {"Mg s": 2, "Mg p": 5, "Pt s": 3, "Pt p": 9, "Pt d": 25, "Sb s": 3, "Sb p": 53}, "run_times": ["r²SCAN relaxation of the crystal, with a search for lower electronic states, in the DFT code (3 atoms): 23 s on 32 vCPUs (AMD EPYC).", "PBEsol relaxation of the crystal, with a search for lower electronic states, in the DFT code (3 atoms): 31 s on 32 vCPUs (Intel Xeon).", "RPBE relaxation of the crystal, with a search for lower electronic states, in the DFT code (3 atoms): 18 s on 32 vCPUs (AMD EPYC).", "r²SCAN Fermi surface, in the DFT code (3 atoms): 20 s on 16 vCPUs (Intel Xeon 6975P-C).", "PBEsol Fermi surface, in the DFT code (3 atoms): 6 s on 16 vCPUs (AMD EPYC).", "RPBE Fermi surface, in the DFT code (3 atoms): 10 s on 16 vCPUs (AMD EPYC 9755).", "r²SCAN with spin–orbit coupling Fermi surface, in the DFT code (3 atoms): 24 s on 16 vCPUs (Intel Xeon 6975P-C).", "LAK Fermi surface, in the DFT code (3 atoms): 17 s on 16 vCPUs (Intel Xeon).", "TASK Fermi surface, in the DFT code (3 atoms): 10 s on 16 vCPUs (Intel Xeon 6975P-C).", "HSE06 Fermi surface, in the DFT code (3 atoms): 11 s on 16 vCPUs (AMD EPYC)."]}